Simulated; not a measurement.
{"formula": "BaCu4Te3", "space_group": "Cmcm", "property": "Bader charges", "method": {"name": "r²SCAN, with Bader's analysis of the density", "program": "our DFT code", "known_error": "In our tests on over 100 crystals, our DFT code's and VASP's mean charges of an element differed by 0.01 e in the median, and by about 0.3 e at most, in perchlorates, where our DFT code's match a calculation with all the electrons."}, "notes": ["Sites are numbered by element in the order of the structure's list, and are given only where an element's atoms differ by 0.05 e or more.", "A Bader charge is not an oxidation state: in a salt it's usually smaller, and in an alloy it also counts how the atoms share the space.", "Our own script averages the atoms' charges, and gives any maximum of the density on a bond between two like atoms of a non-metal or metalloid to those atoms.", "The values leave out spin–orbit coupling.", "The remaining notes are on the crystal's structure and ground state.", "r²SCAN puts Cu's and Ag's filled d levels too high, so such a compound's gap is typically 0.6 to 1.1 eV too narrow, and can close."], "structure": {"cell": {"a": 4.367, "b": 15.91, "c": 10.908}, "sites": [["Ba", "4c", 0, 0.2403, 0.25], ["Cu", "8f", 0, 0.0191, 0.114], ["Cu", "8f", 0, 0.441, 0.086], ["Te", "4c", 0, 0.5617, 0.25], ["Te", "8f", 0, 0.1456, 0.5512]], "relaxed_in": "r²SCAN", "starting_structure": "a guess, made by putting other elements into another crystal's structure, and relaxing or resizing it with learned potentials"}, "values": {"mean_charges_e": {"Ba": 1.38, "Cu": 0.18, "Te": -0.7}, "charges_of_unlike_sites_e": {"Te1": -0.6, "Te2": -0.75}, "mean_basin_volumes_Å3": {"Ba": 28.0, "Cu": 14.0, "Te": 35.1}}, "ground_state": {"method": "r²SCAN", "program": "our DFT code", "energy_above_hull_meV_per_atom": 25, "magnetic_order": "none"}, "run_times": {"this_property": ["Our DFT code, r²SCAN single point with Bader charges (16 atoms, 288 k-points): 28 s on 16 vCPUs (AMD EPYC)."]}}